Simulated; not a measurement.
{"formula": "Sr4PdTi3O12", "space_group": "P-1", "property": "phonon spectrum", "method": {"name": "harmonic phonons by finite displacements in r²SCAN", "program": "The DFT code for the forces and phonopy 4.13 for the interpolation, with our own scripts for the force constants and sums", "known_error": "In our tests of r²SCAN on insulators without moments, the highest optical frequency at Γ, without any longitudinal shift, was typically 1.3% from the measured one (91 crystals) and the entropy at 298 K 1.2% (62), with nine in ten within about 6 and 4%, but one soft polar mode was 30% too low."}, "notes": ["The force constants are from frozen waves at 8 distinct wavevectors, on a superlattice that is at least 11 Å across.", "The LO–TO splitting is from Born charges and ε∞ found by perturbation theory with r²SCAN.", "The sums over the modes are given whether or not the crystal survives to each temperature, and leave out anharmonicity and thermal expansion.", "An instability between the calculated wavevectors could be missed, as could a weak one to a uniform strain.", "The Debye temperature is that of a Debye spectrum with the same mean frequency, and can lie far from the usual one, which rests on the sound waves.", "Wavevectors q are in the reciprocal axes of the conventional cell.", "The remaining notes are on the crystal's structure and ground state.", "In our tests on compounds of Rh, Ir, Pd, Pt or Au with oxygen or a halogen, the gap in r²SCAN was typically 30 to 50% narrower than HSE06's, which may itself be too wide."], "caution": "Some of these results are doubtful; see the notes after them.", "structure": {"cell": {"a": 5.515, "b": 5.515, "c": 7.85, "alpha": 90, "beta": 90.06, "gamma": 90}, "sites": [["Sr", "2i", 0.0004, 0.4999, 0.7481], ["Sr", "2i", 0.4995, 0.9997, 0.2519], ["Pd", "1a", 0, 0, 0], ["Ti", "1b", 0, 0, 0.5], ["Ti", "1e", 0.5, 0.5, 0], ["Ti", "1h", 0.5, 0.5, 0.5], ["O", "2i", -0.0001, 0.9955, 0.2528], ["O", "2i", 0.2205, 0.2853, 0.002], ["O", "2i", 0.2339, 0.7337, 0.5018], ["O", "2i", 0.2663, 0.2339, 0.4982], ["O", "2i", 0.2853, 0.7795, 0.9979], ["O", "2i", 0.5, 0.4963, 0.7497]], "relaxed_in": "r²SCAN", "starting_structure": "a guess, made by putting other elements into another crystal's structure, and relaxing or resizing it with learned potentials"}, "values": {"has_imaginary_modes": false, "highest_frequency_cm-1": 827, "optical_frequencies_at_gamma_cm-1": [27, 29, 72, 73, 76, 94, 107, 107, 109, 110, 110, 134, 142, 143, 147, 158, 159, 167, 173, 173, 201, 250, 250, 262, 270, 270, 275, 282, 282, 288, 290, 291, 315, 328, 328, 352, 356, 356, 388, 425, 425, 457, 457, 464, 485, 492, 495, 514, 514, 550, 550, 568, 578, 656, 737, 775, 823], "frequencies_at_zone_boundary_cm-1": {"q = (1/2, 1/2, 0)": [51, 51, 88, 102, 106, 108, 110, 114, 114, 114, 116, 116, 122, 134, 134, 156, 161, 161, 169, 171, 212, 256, 257, 268, 270, 270, 278, 284, 284, 288, 289, 291, 292, 313, 313, 324, 324, 324, 334, 334, 364, 367, 368, 454, 454, 468, 475, 475, 494, 513, 514, 546, 552, 552, 557, 629, 710, 752, 786, 793], "q = (0, 0, 1/2)": [53, 53, 84, 84, 93, 100, 100, 113, 120, 121, 126, 131, 132, 132, 138, 149, 149, 158, 158, 171, 172, 172, 173, 178, 219, 226, 262, 262, 263, 264, 293, 305, 307, 308, 311, 311, 351, 351, 366, 366, 393, 412, 412, 431, 459, 459, 461, 492, 504, 517, 518, 518, 548, 548, 588, 656, 754, 755, 783, 823], "q = (0, 1/2, 0)": [67, 92, 95, 95, 110, 110, 112, 115, 126, 126, 127, 128, 134, 157, 165, 169, 183, 187, 188, 189, 192, 203, 213, 216, 236, 241, 265, 286, 292, 296, 306, 311, 318, 318, 330, 334, 340, 353, 361, 363, 370, 374, 396, 411, 440, 452, 480, 489, 500, 510, 514, 518, 560, 587, 625, 651, 738, 775, 799, 804], "q = (1/2, 0, 0)": [67, 92, 95, 95, 110, 110, 113, 115, 126, 126, 127, 128, 134, 157, 165, 169, 184, 187, 188, 188, 193, 204, 212, 216, 236, 241, 265, 287, 292, 296, 307, 311, 317, 319, 330, 334, 340, 352, 360, 363, 370, 375, 396, 411, 440, 452, 480, 488, 500, 510, 514, 518, 560, 587, 625, 651, 738, 775, 799, 804], "q = (0, 1/2, 1/2)": [97, 100, 101, 103, 104, 111, 112, 112, 115, 116, 116, 125, 172, 176, 179, 181, 182, 190, 193, 199, 200, 216, 216, 227, 260, 275, 281, 283, 301, 304, 308, 314, 315, 324, 324, 331, 331, 358, 359, 361, 377, 380, 389, 400, 426, 466, 467, 476, 507, 511, 514, 527, 560, 587, 651, 659, 748, 791, 802, 806], "q = (1/2, 0, 1/2)": [97, 100, 101, 103, 105, 112, 112, 112, 115, 115, 116, 125, 172, 177, 179, 181, 182, 189, 192, 199, 201, 216, 216, 228, 260, 275, 281, 283, 301, 304, 309, 314, 316, 324, 324, 331, 331, 358, 359, 360, 377, 380, 389, 400, 426, 466, 467, 476, 506, 511, 514, 527, 560, 587, 651, 659, 748, 791, 802, 806], "q = (1/2, 1/2, 1/2)": [105, 106, 106, 108, 109, 109, 110, 110, 114, 114, 116, 118, 126, 146, 177, 178, 181, 181, 190, 191, 214, 235, 236, 241, 245, 268, 270, 282, 283, 284, 285, 291, 314, 314, 334, 334, 352, 356, 358, 359, 378, 378, 394, 394, 439, 439, 477, 477, 508, 520, 520, 549, 549, 553, 564, 660, 727, 774, 781, 790]}, "dispersion_cm-1": {"(ζ, 0, 0)": {"ζ = 0": [0, 0, 0, 27, 29, 73, 75, 94, 106, 107, 109, 110, 110, 134, 142, 143, 147, 156, 158, 163, 167, 173, 201, 216, 250, 261, 268, 270, 272, 275, 282, 282, 288, 290, 315, 328, 328, 351, 356, 356, 388, 425, 425, 434, 457, 464, 469, 485, 492, 495, 514, 519, 550, 568, 578, 656, 737, 749, 775, 822], "ζ = 1/4*": [48, 61, 88, 88, 90, 99, 104, 108, 110, 112, 116, 122, 133, 136, 139, 143, 154, 167, 173, 188, 196, 201, 225, 229, 237, 249, 251, 260, 271, 282, 292, 308, 312, 313, 317, 325, 338, 348, 355, 365, 385, 404, 419, 421, 431, 452, 487, 489, 494, 501, 515, 520, 562, 564, 601, 657, 736, 762, 780, 822], "ζ = 1/2": [67, 92, 95, 95, 110, 110, 112, 115, 126, 126, 127, 128, 134, 157, 165, 169, 183, 187, 188, 189, 192, 203, 213, 216, 236, 241, 265, 286, 292, 296, 306, 311, 318, 318, 330, 334, 340, 353, 361, 363, 370, 374, 396, 411, 440, 452, 480, 489, 500, 510, 514, 518, 560, 587, 625, 651, 738, 775, 799, 804]}, "(0, ζ, 0)": {"ζ = 0": [0, 0, 0, 27, 29, 72, 76, 94, 106, 107, 109, 110, 110, 134, 142, 143, 147, 156, 159, 163, 167, 173, 201, 216, 250, 261, 268, 270, 273, 275, 282, 282, 288, 291, 315, 328, 328, 351, 355, 356, 388, 425, 425, 434, 457, 464, 469, 485, 492, 495, 514, 519, 550, 568, 578, 656, 737, 749, 775, 822], "ζ = 1/4*": [48, 61, 87, 88, 90, 99, 106, 107, 110, 112, 116, 122, 134, 136, 139, 143, 154, 167, 173, 188, 196, 201, 225, 229, 237, 249, 251, 260, 271, 282, 292, 309, 312, 313, 317, 325, 338, 348, 355, 365, 385, 405, 419, 421, 431, 452, 487, 489, 494, 501, 515, 520, 562, 564, 600, 657, 736, 762, 779, 822], "ζ = 1/2": [67, 92, 95, 95, 110, 110, 112, 115, 126, 126, 127, 128, 134, 157, 165, 169, 183, 187, 188, 189, 192, 203, 213, 216, 236, 241, 265, 286, 292, 296, 306, 311, 318, 318, 330, 334, 340, 353, 361, 363, 370, 374, 396, 411, 440, 452, 480, 489, 500, 510, 514, 518, 560, 587, 625, 651, 738, 775, 799, 804]}, "(0, 0, ζ)": {"ζ = 0": [0, 0, 0, 27, 29, 73, 73, 94, 107, 107, 109, 110, 110, 134, 142, 143, 147, 158, 159, 164, 173, 173, 189, 201, 250, 250, 267, 270, 271, 282, 282, 288, 290, 291, 315, 328, 328, 345, 356, 356, 388, 425, 425, 439, 457, 457, 464, 486, 492, 514, 514, 527, 550, 550, 578, 656, 737, 759, 775, 822], "ζ = 1/4*": [38, 38, 73, 73, 76, 88, 89, 96, 106, 106, 115, 116, 116, 132, 139, 140, 143, 157, 157, 168, 168, 186, 192, 229, 229, 234, 255, 261, 261, 270, 270, 290, 302, 302, 313, 340, 340, 346, 360, 361, 390, 419, 419, 434, 458, 458, 462, 492, 498, 515, 516, 520, 549, 549, 582, 656, 743, 759, 779, 824], "ζ = 1/2": [53, 53, 84, 84, 93, 100, 100, 113, 120, 121, 126, 131, 132, 132, 138, 149, 149, 158, 158, 171, 172, 172, 173, 178, 219, 226, 262, 262, 263, 264, 293, 305, 307, 308, 311, 311, 351, 351, 366, 366, 393, 412, 412, 431, 459, 459, 461, 492, 504, 517, 518, 518, 548, 548, 588, 656, 754, 755, 783, 823]}}, "density_of_states": {"bin_width_cm-1": 50, "percent_of_modes": [0, 5, 17, 11, 9, 9, 11, 8, 4, 6, 6, 3, 2, 1, 2, 4, 1]}, "mean_frequency_cm-1": 322, "mean_frequency_by_element_cm-1": {"Sr": 129, "Pd": 273, "Ti": 299, "O": 396}, "debye_temperature_of_the_mean_frequency_K": 618, "widest_gap_cm-1": 44, "branch_groups": [{"branches": 56, "range_cm-1": [0, 666], "kinetic_energy_percent": {"O": 58, "Sr": 21, "Ti": 16}}, {"branches": 4, "range_cm-1": [710, 827], "kinetic_energy_percent": {"O": 94}}], "zero_point_energy_meV_per_atom": 59.9, "vibrational_free_energy_meV_per_atom": {"50 K": 60, "100 K": 58, "200 K": 48, "298 K": 29, "600 K": -65, "1000 K": -245}, "vibrational_entropy_J_per_K_mol_atoms": {"50 K": 1.4, "100 K": 5.5, "200 K": 14.3, "298 K": 21.6, "600 K": 37.0, "1000 K": 49.2}, "isochoric_heat_capacity_J_per_K_mol_atoms": {"50 K": 3.4, "100 K": 9.1, "200 K": 16.4, "298 K": 19.9, "600 K": 23.4, "1000 K": 24.4}, "isochoric_specific_heat_at_298_K_J_per_g_K": 0.503, "mean_on_site_force_constant_N_per_m": {"Sr": 103, "Pd": 583, "Ti": 306, "O": 182}, "rms_displacement_along_one_axis_at_298_K_Å": null, "rms_displacement_along_one_axis_at_0_K_Å": null, "rms_displacement_by_axis_at_298_K_Å": null}, "ground_state": {"method": "r²SCAN", "program": "dft", "energy_above_hull_meV_per_atom": 0, "magnetic_order": "none"}, "notes_on_the_results": {"notes": ["No mode is imaginary at the wavevectors that were calculated. Between them the interpolation dips to 3i cm⁻¹ in a few modes, which is probably its own error.", "The optical frequencies at Γ are without the shift of the longitudinal modes, which takes none above the highest.", "The zone's boundary is listed only where a wave doubles the cell. The softest mode there has 76% of its kinetic energy on O and 24% on Sr. O moves furthest.", "The displacements are unsettled and may be far off, and the sums at 50 to 200 K are less sure than the rest, since they rest on the longest waves, which the interpolation makes too soft.", "The dispersion's lines are in the reciprocal axes of the conventional cell, and run from Γ up to the wave that doubles the primitive cell. A point with * is interpolated, which is least sure for the lowest branches, and can make a real mode imaginary. At ζ = 0 the longitudinal modes have their shift for that direction. Here the interpolation may well make the lowest modes too soft.", "The remaining notes are on the crystal's structure and ground state.", "The crystal's structure is within 0.1 Å of space group P4/m."]}, "run_times": {"this_property": ["r²SCAN single point, 289 runs: from 11 s (20 atoms, 128 k-points) to 2.2 min (40 atoms, 64 k-points) on 16 vCPUs, summing to 4.2 h.", "r²SCAN DFPT permittivity and Born charges with their ground state (20 atoms, 96 k-points, further k-points of its own for the field's response): 7.7 min on 16 vCPUs (Intel Xeon).", "phonopy, phonon spectrum and thermal properties from given force constants (20 atoms): 8 s on 4 vCPUs (AMD EPYC).", "phonopy, phonon density of states from given force constants (20 atoms): 4 s on 4 vCPUs (AMD EPYC).", "phonopy, phonon dispersion from given force constants (20 atoms): 1 s on 4 vCPUs (AMD EPYC).", "Together these used 69 vCPU-hours."]}}